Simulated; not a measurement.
{"material": "P-4m2 Si₃Ge(112) [diamond structure (110)] on Pn-3m SiC₂N₄(110)", "family": "junctions of semiconductors and insulators", "design": {"substrate": "SiC2N4", "film": "Si3Ge", "fit": 1}, "method": "One abrupt interface between two stoichiometric slabs in vacuum, at 0 K, with the film strained to the substrate. Indices are on the axes of each space group's standard setting. Each crystal was relaxed beforehand in r²SCAN+rVV10 in VASP. The learned potential PET-MAD ranked its faces and endings, and with D3 chose the arrangement, and but for magnetic metals and some other magnets set the film's thinning and inner displacements and each slab's far face, which DFT holds as they are. r²SCAN+rVV10 in our DFT code (PAW, 480 eV, dipole correction) relaxed up to 6 Å on each side of the interface, and the same atoms of each slab alone, for up to three pairs of endings. The values are those of the pair with the highest work of separation less the cost of its two cuts, which is the potential's less what the bare slabs gain in DFT. Band edges are those of the unstrained bulk crystals in HSE06, plus any spin–orbit shift from r²SCAN in VASP, lined up by the atoms' potentials in each slab's middle, and followed to the interface along any field there.", "check_against_measurements": {"summary": "The valence offsets were compared with published measurements on 103 pairs, whatever face was measured, and the conduction offsets on 40, many of them derived from measured gaps. They were 0.91 and 0.93 eV off (root mean square). Half of the valence offsets were within 0.38 eV, but 19 missed by over 1 eV, and the worst by 3.9 eV. Sorted afterwards, those with a face that is said to be made neutral by a partly filled plane, or with a warning of a field, did no better than predicting no change, and those with a gap of over 6 eV were about 1.2 eV off. The work and the dipole are unchecked. About a fifth of the library was added after this comparison: most of its magnets, ordered alloys and semimetals, every crystal of over 24 atoms, and those with Pr, Nd or a noble gas.", "properties": {"valence offset": {"bar": "missed, with a mean error in a change of 0.92 eV, against a bar of 0.35 and 1.76 for predicting no change", "least_change_taken_as_resolved": "0.95 eV"}, "conduction offset": {"bar": "missed, with a mean error in a change of 0.70 eV, against a bar of 0.35 and 1.42 for predicting no change", "least_change_taken_as_resolved": "0.95 eV"}}}, "warnings": ["Si₃Ge is a small ordered cell, which stands for a crystal whose mixed atoms are usually disordered. Its gap and band edges may differ from a random one's by a few tenths of an eV.", "Nothing tests how far the two crystals would react in time, or whether this interface could be grown. Other faces, endings or oxygen contents can give very different values."], "caution": "Some of these results are doubtful; see the notes after them.", "substrate": {"formula": "SiC2N4", "space_group": "Pn-3m", "lattice_lengths_A": [6.639, 6.639, 6.639], "face": "(110)", "cells_in_the_ending": 1, "outer_planes_before_relaxing": "N, C at 1.0 Å, N at 2.0 Å (the cut goes through a plane of N₂, and leaves it partly filled, with N)", "on_the_relaxed_bare_face": "each element's outermost atom lies at a depth of 0.0 Å for N, 0.1 Å for C and 1.1 Å for Si", "hse06_gap_eV": 5.56, "r2scan_rvv10_gap_without_spin_orbit_coupling_eV": 4.79, "spin_orbit_coupling_included": false, "bare_ionisation_energy_eV": 7.36, "bare_electron_affinity_eV": 1.8}, "film": {"formula": "Si3Ge", "space_group": "P-4m2", "lattice_lengths_A": [3.868, 3.868, 5.496], "face": "(112)", "cells_in_the_ending": 1, "outer_planes_before_relaxing": "Si₃Ge, Si₃Ge at 2.0 Å", "on_the_relaxed_bare_face": "each element's outermost atom lies at a depth of 0.0 Å for Ge and 0.2 Å for Si", "note": "The lattice lengths are the unstrained crystal's, and the bare levels the strained film's.", "hse06_gap_eV": 0.82, "r2scan_rvv10_gap_without_spin_orbit_coupling_eV": 0.47, "spin_orbit_coupling_included": true, "bare_ionisation_energy_eV": 5.19, "bare_electron_affinity_eV": 4.37}, "fit": "3 cells of Si₃Ge(112) on 2 of SiC₂N₄(110), with [20-1] along [1-10], in 124.7 Å² and 268 atoms; the film is strained by −0.9% and −1.1% in the plane and +0.7% along its normal", "values": {"valence_offset_eV": 2.11, "conduction_offset_eV": -2.63, "work_of_separation_J_per_m2": 0.44, "shortest_distance_across_A": 1.72, "interface_dipole_eV": -0.06, "alignment": "straddling (type I), with the lower conduction edge in Si₃Ge and the higher valence edge in Si₃Ge"}, "standard_errors": {"valence_offset_eV": 0.11, "conduction_offset_eV": 0.11, "interface_dipole_eV": 0.11}, "definitions": {"valence_offset_eV": "The film's valence edge less the substrate's.", "conduction_offset_eV": "The film's conduction edge less the substrate's.", "work_of_separation_J_per_m2": "The energy to part the interface into two relaxed slabs, with the film still strained.", "shortest_distance_across_A": "The shortest distance between an atom of the substrate and one of the film.", "interface_dipole_eV": "How far joining raises the film's levels against the substrate's, from where a common vacuum level puts them.", "standard_errors": "Rough allowances for tied endings, a field in a slab, charge in r²SCAN's bands or a semimetal's gap on the k-mesh. They aren't statistical, and leave out the method's own error."}, "search": ["the learned potential PET-MAD, with D3's dispersion, relaxed 32 placings, and has a work of separation of 0.88 J/m² for this one", "SiC₂N₄ ends, before relaxing and in one cell of its face, in N, C at 1.0 Å, N at 2.0 Å (the cut goes through a plane of N₂, and leaves it partly filled, with N)", "Si₃Ge ends, before relaxing and in one cell of its face, in Si₃Ge, Si₃Ge at 2.0 Å", "Si₃Ge's indices are on its ordered cell's axes, and its (112) is the (110) face of its parent diamond structure", "the far face of Si₃Ge, away from the interface, is capped with hydrogen, which the count of atoms includes"], "other_endings": [], "bonding": "shortest distance across 1.72 Å (Si–N, the film's atom first); contacts within 1.17 times their covalent radii and 0.7 Å of both atoms' shortest: Si–N 1.6 per nm² at 1.72 Å, Si–Si 0.8 per nm² at 2.38 Å, Ge–Si 0.8 per nm² at 2.41 Å", "structure": {"cell_A": [[0.0, 9.39, 0.0], [-13.279, 0.0, 0.0], [0.0, 0.0, 56.0]], "symbols": "N C N Si Si C C N N N N N N C C N N Si Si C C N N N N N N C C N N Si Si C C N N N N N N C C N N Si Si C C N N N N N C N N C N Si Si C C N N N N N N C C N N Si Si C C N N N N N N C C N N Si Si C C N N N N N N C C N N Si Si C C N N N N N C N Si Ge Si Si Si Ge Si Si Si Ge Si Si Si Ge Si Si Si Ge Si Si Si Ge Si Si Si Ge Si Si Si Ge Si Si Si Ge Si Si Si Ge Si Si Si Ge Si Si Si Ge Si Si H H H H Si Ge Si Si Si Ge Si Si Si Ge Si Si Si Ge Si Si Si Ge Si Si Si Ge Si Si Si Ge Si Si Si Ge Si Si Si Ge Si Si Si Ge Si Si Si Ge Si Si Si Ge Si Si H H H H Si Ge Si Si Si Ge Si Si Si Ge Si Si Si Ge Si Si Si Ge Si Si Si Ge Si Si Si Ge Si Si Si Ge Si Si Si Ge Si Si Si Ge Si Si Si Ge Si Si Si Ge Si Si H H H H", "substrate_atoms": 112, "positions_from_the_learned_potential_A": [[-4.81, 4.97, 6.87], [-5.18, 5.06, 7.98], [-5.51, 5.14, 9.21], [-6.69, 5.15, 10.31], [-2.95, 0.44, 10.84], [-1.91, 7.36, 10.44], [-1.57, 2.67, 10.2], [-2.76, 8.24, 10.69], [-1.18, 6.46, 10.23], [-1.98, 1.5, 10.09], [-1.09, 3.74, 10.28], [-4.21, 1.0, 11.74], [-6.12, 5.23, 11.9], [-4.94, 0.45, 12.57], [-5.18, 4.98, 12.63], [-5.67, 0.0, 13.37], [-4.29, 4.69, 13.37], [-6.64, 0.0, 14.74], [-3.32, 4.69, 14.74], [-1.66, 2.35, 14.74], [-1.66, 7.04, 14.74], [-2.35, 3.33, 14.74], [-0.97, 1.37, 14.74], [-2.35, 6.06, 14.74], [-0.97, 8.02, 14.74], [-4.29, 4.69, 16.11], [-5.67, 0.0, 16.11], [-4.98, 4.69, 17.09], [-4.98, 0.0, 17.09], [-5.67, 4.69, 18.07], [-4.29, 0.0, 18.07], [-6.64, 4.69, 19.43], [-3.32, 0.0, 19.43], [-1.66, 7.04, 19.43], [-1.66, 2.35, 19.43], [-2.35, 8.02, 19.43], [-0.97, 6.06, 19.43], [-2.35, 1.37, 19.43], [-0.97, 3.33, 19.43], [-4.38, 0.06, 20.76], [-5.62, 4.73, 20.81], [-5.5, 9.11, 20.99], [-5.2, 4.88, 21.91], [-6.65, 8.75, 21.23], [-4.68, 5.14, 23.0], [-7.23, 9.28, 22.74], [-3.36, 4.35, 23.76], [-2.52, 1.81, 22.99], [-1.66, 6.44, 23.45], [-3.23, 2.77, 23.08], [-1.92, 0.78, 22.82], [-1.92, 5.26, 23.64], [-1.34, 7.6, 23.33], [-5.89, 9.11, 23.77], [-5.13, 0.31, 24.52], [-4.33, 0.79, 25.28], [-11.44, 4.97, 6.87], [-11.82, 5.06, 7.98], [-12.14, 5.14, 9.21], [-0.05, 5.15, 10.31], [-9.59, 0.44, 10.84], [-8.55, 7.36, 10.44], [-8.21, 2.67, 10.2], [-9.4, 8.24, 10.69], [-7.82, 6.46, 10.23], [-8.62, 1.5, 10.09], [-7.73, 3.74, 10.28], [-10.85, 1.0, 11.74], [-12.75, 5.23, 11.9], [-11.58, 0.45, 12.57], [-11.82, 4.98, 12.63], [-12.31, 0.0, 13.37], [-10.92, 4.69, 13.37], [0.0, 0.0, 14.74], [-9.96, 4.69, 14.74], [-8.3, 2.35, 14.74], [-8.3, 7.04, 14.74], [-8.99, 3.33, 14.74], [-7.61, 1.37, 14.74], [-8.99, 6.06, 14.74], [-7.61, 8.02, 14.74], [-10.92, 4.69, 16.11], [-12.31, 0.0, 16.11], [-11.62, 4.69, 17.09], [-11.62, 0.0, 17.09], [-12.31, 4.69, 18.07], [-10.92, 0.0, 18.07], [0.0, 4.69, 19.43], [-9.96, 0.0, 19.43], [-8.3, 7.04, 19.43], [-8.3, 2.35, 19.43], [-8.99, 8.02, 19.43], [-7.61, 6.06, 19.43], [-8.99, 1.37, 19.43], [-7.61, 3.33, 19.43], [-11.0, 9.35, 20.79], [-12.38, 4.7, 20.88], [-12.18, 9.08, 20.95], [-11.66, 4.38, 21.79], [-0.07, 8.82, 21.16], [-10.93, 4.05, 22.72], [-0.67, 9.03, 22.74], [-9.78, 4.5, 23.86], [-8.05, 2.57, 23.15], [-9.0, 7.24, 23.51], [-8.29, 3.69, 23.57], [-7.72, 1.51, 22.71], [-9.61, 6.19, 23.68], [-8.5, 8.3, 23.28], [-12.62, 0.13, 23.64], [-11.78, 0.37, 24.48], [-10.89, 0.56, 25.26], [-11.35, 7.77, 47.92], [-11.41, 0.74, 47.91], [-9.17, 6.98, 47.89], [-0.36, 1.52, 47.89], [-8.05, 7.76, 45.99], [-12.49, 7.0, 45.98], [-1.42, 0.73, 45.96], [-10.31, 1.52, 45.95], [-0.3, 1.49, 44.05], [-9.18, 6.99, 44.03], [-11.38, 0.73, 44.02], [-11.41, 7.79, 44.0], [-10.26, 1.49, 42.1], [-1.43, 0.73, 42.08], [-12.48, 6.98, 42.07], [-8.09, 7.77, 42.06], [-11.38, 7.76, 40.14], [-11.39, 0.74, 40.13], [-9.17, 6.99, 40.12], [-0.35, 1.52, 40.11], [-8.06, 7.77, 38.19], [-12.5, 7.01, 38.18], [-1.43, 0.74, 38.17], [-10.31, 1.53, 38.16], [-0.32, 1.51, 36.24], [-9.19, 7.01, 36.23], [-11.39, 0.75, 36.22], [-11.43, 7.8, 36.21], [-10.29, 1.52, 34.29], [-1.45, 0.76, 34.28], [-12.5, 7.01, 34.27], [-8.11, 7.8, 34.25], [-11.4, 7.79, 32.34], [-11.41, 0.77, 32.33], [-9.19, 7.02, 32.32], [-0.37, 1.55, 32.3], [-8.11, 7.77, 30.37], [-12.5, 7.03, 30.34], [-1.45, 0.76, 30.39], [-10.31, 1.58, 30.37], [-0.36, 1.44, 28.42], [-9.16, 6.98, 28.34], [-11.4, 0.79, 28.45], [-11.38, 7.85, 28.36], [-10.19, 1.46, 26.53], [-10.36, 3.87, 26.18], [-12.67, 7.0, 26.67], [-7.63, 8.0, 26.81], [-12.09, 7.25, 49.12], [-10.67, 1.3, 49.13], [-8.43, 7.46, 49.11], [-1.09, 1.02, 49.1], [-6.93, 1.52, 47.92], [-6.98, 3.87, 47.91], [-4.74, 0.72, 47.89], [-9.21, 4.65, 47.89], [-3.63, 1.5, 45.99], [-8.06, 0.74, 45.98], [-10.28, 3.86, 45.96], [-5.88, 4.65, 45.95], [-9.16, 4.62, 44.05], [-4.75, 0.73, 44.03], [-6.95, 3.86, 44.02], [-6.99, 1.53, 44.0], [-5.84, 4.62, 42.1], [-10.28, 3.86, 42.08], [-8.06, 0.72, 42.07], [-3.66, 1.51, 42.06], [-6.95, 1.5, 40.14], [-6.96, 3.87, 40.13], [-4.74, 0.73, 40.12], [-9.2, 4.65, 40.11], [-3.64, 1.51, 38.19], [-8.08, 0.75, 38.18], [-10.28, 3.87, 38.17], [-5.89, 4.66, 38.16], [-9.17, 4.64, 36.24], [-4.76, 0.75, 36.23], [-6.97, 3.88, 36.22], [-7.0, 1.54, 36.21], [-5.86, 4.65, 34.29], [-10.3, 3.89, 34.28], [-8.08, 0.75, 34.27], [-3.69, 1.54, 34.25], [-6.97, 1.53, 32.34], [-6.98, 3.9, 32.33], [-4.76, 0.76, 32.32], [-9.22, 4.68, 32.3], [-3.62, 1.52, 30.42], [-8.08, 0.77, 30.37], [-10.31, 3.92, 30.32], [-5.91, 4.69, 30.35], [-9.25, 4.6, 28.29], [-4.71, 0.74, 28.47], [-7.03, 3.88, 28.47], [-6.94, 1.57, 28.43], [-5.73, 4.84, 26.83], [-5.61, 7.06, 26.11], [-7.94, 0.82, 26.48], [-3.54, 1.58, 26.57], [-7.66, 0.99, 49.12], [-6.24, 4.43, 49.13], [-4.01, 1.2, 49.11], [-9.94, 4.15, 49.1], [-2.5, 4.64, 47.92], [-2.56, 7.0, 47.91], [-0.31, 3.85, 47.89], [-4.78, 7.78, 47.89], [-12.48, 4.63, 45.99], [-3.64, 3.87, 45.98], [-5.85, 6.99, 45.96], [-1.46, 7.78, 45.95], [-4.73, 7.75, 44.05], [-0.33, 3.86, 44.03], [-2.53, 6.99, 44.02], [-2.56, 4.66, 44.0], [-1.41, 7.75, 42.1], [-5.85, 6.99, 42.08], [-3.63, 3.85, 42.07], [-12.52, 4.64, 42.06], [-2.52, 4.63, 40.14], [-2.54, 7.0, 40.13], [-0.32, 3.86, 40.12], [-4.78, 7.78, 40.11], [-12.49, 4.64, 38.19], [-3.65, 3.88, 38.18], [-5.85, 7.0, 38.17], [-1.46, 7.79, 38.16], [-4.75, 7.77, 36.24], [-0.33, 3.88, 36.23], [-2.54, 7.01, 36.22], [-2.57, 4.67, 36.21], [-1.43, 7.78, 34.29], [-5.87, 7.02, 34.28], [-3.65, 3.88, 34.27], [-12.54, 4.67, 34.25], [-2.54, 4.66, 32.34], [-2.56, 7.03, 32.33], [-0.34, 3.89, 32.32], [-4.8, 7.81, 32.3], [-12.53, 4.65, 30.38], [-3.65, 3.91, 30.31], [-5.9, 7.02, 30.36], [-1.47, 7.81, 30.34], [-4.88, 7.73, 28.35], [-0.43, 3.82, 28.44], [-2.63, 7.02, 28.41], [-2.65, 4.69, 28.21], [-1.33, 8.16, 26.86], [-1.22, 1.01, 26.22], [-3.71, 3.92, 26.19], [-12.46, 4.76, 26.7], [-3.23, 4.12, 49.12], [-1.81, 7.56, 49.13], [-12.86, 4.33, 49.11], [-5.51, 7.28, 49.1]], "relaxed_positions_A": [[-4.81, 4.97, 6.87], [-5.18, 5.06, 7.98], [-5.51, 5.14, 9.21], [-6.69, 5.15, 10.31], [-2.95, 0.44, 10.84], [-1.91, 7.36, 10.44], [-1.57, 2.67, 10.2], [-2.76, 8.24, 10.69], [-1.18, 6.46, 10.23], [-1.98, 1.5, 10.09], [-1.09, 3.74, 10.28], [-4.21, 1.0, 11.74], [-6.12, 5.23, 11.9], [-4.94, 0.45, 12.57], [-5.18, 4.98, 12.63], [-5.67, 0.0, 13.37], [-4.29, 4.69, 13.37], [-6.64, 0.0, 14.74], [-3.32, 4.69, 14.74], [-1.66, 2.35, 14.74], [-1.66, 7.04, 14.74], [-2.35, 3.33, 14.74], [-0.97, 1.37, 14.74], [-2.35, 6.06, 14.74], [-0.97, 8.02, 14.74], [-4.29, 4.69, 16.11], [-5.67, 0.0, 16.11], [-4.98, 4.69, 17.09], [-4.98, 0.0, 17.09], [-5.67, 4.69, 18.07], [-4.29, 0.0, 18.07], [-6.64, 4.69, 19.43], [-3.32, 0.0, 19.43], [-1.66, 7.04, 19.43], [-1.66, 2.35, 19.43], [-2.35, 8.02, 19.43], [-0.97, 6.06, 19.43], [-2.35, 1.37, 19.43], [-0.97, 3.33, 19.43], [-4.37, -0.03, 20.75], [-5.67, 4.71, 20.83], [-5.56, 9.24, 20.9], [-5.22, 4.75, 21.94], [-6.75, 9.13, 21.08], [-4.78, 4.82, 23.07], [-7.43, 9.43, 22.63], [-3.44, 4.31, 24.03], [-2.34, 1.88, 22.97], [-1.85, 6.52, 23.48], [-2.85, 2.93, 23.23], [-1.88, 0.82, 22.63], [-2.19, 5.46, 23.96], [-1.48, 7.56, 23.03], [-6.14, 9.25, 23.68], [-5.32, 0.42, 24.38], [-4.46, 0.89, 25.07], [-11.44, 4.97, 6.87], [-11.82, 5.06, 7.98], [-12.14, 5.14, 9.21], [-0.05, 5.15, 10.31], [-9.59, 0.44, 10.84], [-8.55, 7.36, 10.44], [-8.21, 2.67, 10.2], [-9.4, 8.24, 10.69], [-7.82, 6.46, 10.23], [-8.62, 1.5, 10.09], [-7.73, 3.74, 10.28], [-10.85, 1.0, 11.74], [-12.75, 5.23, 11.9], [-11.58, 0.45, 12.57], [-11.82, 4.98, 12.63], [-12.31, 0.0, 13.37], [-10.92, 4.69, 13.37], [0.0, 0.0, 14.74], [-9.96, 4.69, 14.74], [-8.3, 2.35, 14.74], [-8.3, 7.04, 14.74], [-8.99, 3.33, 14.74], [-7.61, 1.37, 14.74], [-8.99, 6.06, 14.74], [-7.61, 8.02, 14.74], [-10.92, 4.69, 16.11], [-12.31, 0.0, 16.11], [-11.62, 4.69, 17.09], [-11.62, 0.0, 17.09], [-12.31, 4.69, 18.07], [-10.92, 0.0, 18.07], [0.0, 4.69, 19.43], [-9.96, 0.0, 19.43], [-8.3, 7.04, 19.43], [-8.3, 2.35, 19.43], [-8.99, 8.02, 19.43], [-7.61, 6.06, 19.43], [-8.99, 1.37, 19.43], [-7.61, 3.33, 19.43], [-10.97, 9.41, 20.78], [-12.31, 4.68, 20.82], [-12.14, 9.13, 20.92], [-11.77, 4.62, 21.9], [-0.03, 8.88, 21.09], [-11.24, 4.55, 22.99], [-0.72, 9.0, 22.65], [-9.92, 4.7, 24.07], [-8.38, 2.66, 23.06], [-9.01, 7.29, 23.51], [-8.62, 3.78, 23.45], [-8.1, 1.59, 22.6], [-9.43, 6.33, 24.11], [-8.64, 8.29, 22.94], [-12.7, -0.13, 23.67], [-11.87, 0.43, 24.34], [-11.0, 0.95, 24.98], [-11.51, 7.76, 47.83], [-11.56, 0.73, 47.82], [-9.32, 6.97, 47.8], [-0.51, 1.51, 47.8], [-8.21, 7.74, 45.9], [-12.65, 6.99, 45.89], [-1.58, 0.72, 45.87], [-10.46, 1.51, 45.86], [-0.46, 1.48, 43.95], [-9.33, 6.98, 43.94], [-11.53, 0.72, 43.93], [-11.57, 7.77, 43.91], [-10.42, 1.48, 42.01], [-1.58, 0.72, 41.99], [-12.64, 6.97, 41.98], [-8.25, 7.76, 41.97], [-11.53, 7.74, 40.05], [-11.55, 0.72, 40.04], [-9.32, 6.98, 40.03], [-0.51, 1.51, 40.02], [-8.22, 7.75, 38.1], [-12.66, 6.99, 38.09], [-1.58, 0.72, 38.08], [-10.47, 1.51, 38.07], [-0.48, 1.5, 36.15], [-9.34, 7.0, 36.14], [-11.55, 0.73, 36.13], [-11.58, 7.78, 36.11], [-10.44, 1.51, 34.2], [-1.6, 0.75, 34.19], [-12.66, 7.0, 34.18], [-8.27, 7.79, 34.16], [-11.55, 7.77, 32.25], [-11.57, 0.75, 32.24], [-9.35, 7.01, 32.22], [-0.53, 1.54, 32.21], [-8.24, 7.78, 30.31], [-12.63, 7.03, 30.24], [-1.59, 0.73, 30.28], [-10.46, 1.54, 30.27], [-0.49, 1.4, 28.32], [-9.29, 7.04, 28.28], [-11.53, 0.77, 28.34], [-11.53, 7.82, 28.25], [-10.33, 1.52, 26.46], [-10.48, 3.91, 26.28], [-12.59, 7.16, 26.23], [-7.82, 8.13, 26.79], [-12.24, 7.24, 49.02], [-10.82, 1.29, 49.04], [-8.59, 7.45, 49.02], [-1.24, 1.0, 49.0], [-7.08, 1.5, 47.83], [-7.14, 3.86, 47.82], [-4.9, 0.71, 47.8], [-9.37, 4.64, 47.8], [-3.78, 1.48, 45.9], [-8.22, 0.73, 45.89], [-10.43, 3.85, 45.87], [-6.04, 4.64, 45.86], [-9.31, 4.61, 43.95], [-4.91, 0.72, 43.94], [-7.11, 3.85, 43.93], [-7.14, 1.51, 43.91], [-5.99, 4.61, 42.01], [-10.43, 3.85, 41.99], [-8.21, 0.71, 41.98], [-3.82, 1.5, 41.97], [-7.11, 1.48, 40.05], [-7.12, 3.85, 40.04], [-4.9, 0.72, 40.03], [-9.36, 4.64, 40.02], [-3.79, 1.49, 38.1], [-8.23, 0.73, 38.09], [-10.44, 3.85, 38.08], [-6.04, 4.64, 38.07], [-9.33, 4.63, 36.15], [-4.92, 0.74, 36.14], [-7.12, 3.86, 36.13], [-7.16, 1.52, 36.11], [-6.02, 4.64, 34.2], [-10.45, 3.88, 34.19], [-8.23, 0.74, 34.18], [-3.84, 1.53, 34.16], [-7.13, 1.51, 32.25], [-7.14, 3.88, 32.24], [-4.92, 0.75, 32.22], [-9.38, 4.67, 32.21], [-3.79, 1.5, 30.31], [-8.22, 0.76, 30.28], [-10.46, 3.89, 30.24], [-6.04, 4.69, 30.3], [-9.34, 4.67, 28.29], [-4.89, 0.72, 28.37], [-7.17, 3.84, 28.42], [-7.12, 1.51, 28.31], [-5.93, 4.91, 26.81], [-5.77, 7.12, 26.0], [-8.06, 0.97, 26.25], [-3.71, 1.5, 26.48], [-7.82, 0.98, 49.02], [-6.4, 4.42, 49.04], [-4.16, 1.19, 49.02], [-10.09, 4.13, 49.0], [-2.66, 4.63, 47.83], [-2.71, 6.99, 47.82], [-0.47, 3.84, 47.8], [-4.94, 7.77, 47.8], [-12.64, 4.61, 45.9], [-3.79, 3.86, 45.89], [-6.01, 6.98, 45.87], [-1.61, 7.77, 45.86], [-4.89, 7.74, 43.95], [-0.48, 3.85, 43.94], [-2.68, 6.98, 43.93], [-2.72, 4.64, 43.91], [-1.57, 7.74, 42.01], [-6.01, 6.98, 41.99], [-3.79, 3.84, 41.98], [-12.67, 4.63, 41.97], [-2.68, 4.61, 40.05], [-2.69, 6.98, 40.04], [-0.47, 3.85, 40.03], [-4.93, 7.77, 40.02], [-12.64, 4.62, 38.1], [-3.8, 3.86, 38.09], [-6.01, 6.98, 38.08], [-1.62, 7.77, 38.07], [-4.9, 7.76, 36.15], [-0.49, 3.87, 36.14], [-2.7, 6.99, 36.13], [-2.73, 4.65, 36.11], [-1.59, 7.77, 34.2], [-6.03, 7.01, 34.19], [-3.81, 3.87, 34.18], [-12.69, 4.66, 34.16], [-2.7, 4.64, 32.25], [-2.71, 7.01, 32.24], [-0.49, 3.88, 32.22], [-4.95, 7.8, 32.21], [-12.67, 4.66, 30.29], [-3.81, 3.88, 30.24], [-6.04, 7.02, 30.28], [-1.61, 7.78, 30.26], [-4.99, 7.72, 28.3], [-0.57, 3.78, 28.35], [-2.76, 7.02, 28.32], [-2.76, 4.68, 28.21], [-1.33, 8.14, 26.86], [-1.4, 0.98, 26.12], [-3.96, 3.83, 26.3], [-12.51, 4.97, 26.86], [-3.39, 4.11, 49.02], [-1.97, 7.55, 49.04], [-13.02, 4.32, 49.02], [-5.67, 7.26, 49.0]], "largest_force_eV_per_A": 0.058}, "notes_on_the_results": {"warnings": ["The slab of SiC₂N₄ carries a field, by which its levels are put 0.73 eV higher at the interface than in its middle. The values are less sure for that.", "Alone, the slab of SiC₂N₄ has states deep in its gap, as a face that isn't fully reconstructed does. Its bare levels, the dipole and the work may therefore be far from a real surface's, and so may the line-up where the crystals hardly bond.", "Alone, the slab of Si₃Ge has states deep in its gap, as a face that isn't fully reconstructed does. Its bare levels, the dipole and the work may therefore be far from a real surface's, and so may the line-up where the crystals hardly bond.", "The joined cell has rearranged, moving an atom of N in SiC₂N₄ by 2.7 Å, and another search could end elsewhere.", "Alone, the slab of SiC₂N₄ has rearranged, moving an atom of N by 3.8 Å. Its bare levels are that slab's, and the work is measured against it.", "In the joined cell, through much of the slab of SiC₂N₄, some distances between neighbours have changed by about 0.9 Å beyond any strain, so it may no longer have the structure that is named."]}, "run_times": ["structure search with the learned potential PET-MAD and D3 (268 atoms): 1,006 s on 16 vCPUs (AMD EPYC).", "r²SCAN+rVV10 potentials and edges of a bulk crystal in our DFT code, 2 runs (4 to 14 atoms): 4 to 5 s each on 16 vCPUs (AMD EPYC).", "HSE06 band edges of a bulk crystal in our DFT code, 2 runs (4 to 14 atoms): 7 s each on 16 vCPUs (AMD EPYC).", "r²SCAN+rVV10 relaxation of a slab in our DFT code, 4 runs (112 to 268 atoms): 67 to 1,083 s each on 16 vCPUs (AMD EPYC).", "r²SCAN+rVV10 single point of a slab in our DFT code, 3 runs (112 to 268 atoms): 25 to 202 s each on 16 vCPUs (AMD EPYC)."]}